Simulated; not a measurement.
{"series": "Wet etching by ClO⁻, as an oxidant, with 3 further water molecules: Si(SiH₃)–SiH₃, with H or F on the centre", "what_changes": "the number of F groups on the centre", "about": "These values are gathered from the members' own records, and the series may have further members that aren't given here. A pair of members is compared in the methods that have both. The methods disagree on it if two put it in opposite orders, each by more than any stated margin, and it's otherwise too close to tell if one is within that margin. Signs are counted likewise. A percentage is null where the mean size is within the margin. Agreement between methods doesn't show that they're right.", "quantities": [{"quantity": "the free-energy barrier at 25 °C, in kJ/mol, as the largest rise from the separate reactants, their complex or an intermediate", "methods_and_checks": ["Each cluster is a free molecule, whose name gives the bond that breaks after a dash, or as atoms 1 and 2 of its SMILES, and one step's rate isn't a film's etch rate. The functionals' values are def2-TZVPD single points by PySCF 2.15.1, in SMD water unless another continuum is named, on B3LYP-D4's structures, which a learned potential proposed, and with B3LYP-D4's vibrations. Any CCSD(T) is Psi4 1.11's DLPNO, with MP2's correction to the basis limit and ωB97M-V's solvation. The separate reactants are the cluster alone, and the etchant with its waters, each at 1 mol/L but for water, which is pure. Every method's barrier is along the path whose top is the lowest found by ωB97M-V, though it may start from a minimum beside that path, and every method's highest free energy is on that same path, which needn't be the lowest by the other methods. These calculations missed their check against measurements. ωB97M-V's barriers are 13 kJ/mol (17%) off on average for molecules in water, and order 49 of 53 clearly different pairs rightly, but its differences are about as far off as the measured ones are large. Against films' etch rates it's 27 kJ/mol (30%) off for Si, Ge and their compounds, and 44 (54%) too low for metals' oxides. It orders only 24 of 35 clear pairs of films rightly, and wrongly makes nitride faster than silica in dilute HF, and Ge slower than Si in H₂O₂.", "The products' complex is the lowest oxidised form that was found, which may lie further steps beyond the last saddle.", "The search sought only the transfer of the oxidant's O, and not of its Cl, which may be much faster."], "members": [{"member": "SiH₂(SiH₃)–SiH₃", "note": "Oxidation in several steps.", "ωB97M-V": 60.1, "PBE0-D3(BJ)": 55.3, "LC-ωPBE-D3(BJ)": 81.4, "CCSD(T)": 63.4, "ωB97M-V in C-PCM": 59.1}, {"member": "SiH(SiH₃)F–SiH₃", "note": "Oxidation in several steps.", "ωB97M-V": 38.5, "PBE0-D3(BJ)": 37.4, "r²SCAN-D4": 34.5, "LC-ωPBE-D3(BJ)": 59.6, "CCSD(T)": 39.6, "ωB97M-V in C-PCM": 37.7}, {"member": "Si(SiH₃)F₂–SiH₃", "note": "Oxidation in several steps. Its record lists a doubt.", "ωB97M-V": 44.1, "PBE0-D3(BJ)": 41.0, "r²SCAN-D4": 40.9, "CCSD(T)": 41.0, "ωB97M-V in C-PCM": 45.2}]}, {"quantity": "the path's highest free energy above the separate reactants at 25 °C, in kJ/mol", "methods_and_checks": ["Each cluster is a free molecule, whose name gives the bond that breaks after a dash, or as atoms 1 and 2 of its SMILES, and one step's rate isn't a film's etch rate. The functionals' values are def2-TZVPD single points by PySCF 2.15.1, in SMD water unless another continuum is named, on B3LYP-D4's structures, which a learned potential proposed, and with B3LYP-D4's vibrations. Any CCSD(T) is Psi4 1.11's DLPNO, with MP2's correction to the basis limit and ωB97M-V's solvation. The separate reactants are the cluster alone, and the etchant with its waters, each at 1 mol/L but for water, which is pure. Every method's barrier is along the path whose top is the lowest found by ωB97M-V, though it may start from a minimum beside that path, and every method's highest free energy is on that same path, which needn't be the lowest by the other methods. These calculations missed their check against measurements. ωB97M-V's barriers are 13 kJ/mol (17%) off on average for molecules in water, and order 49 of 53 clearly different pairs rightly, but its differences are about as far off as the measured ones are large. Against films' etch rates it's 27 kJ/mol (30%) off for Si, Ge and their compounds, and 44 (54%) too low for metals' oxides. It orders only 24 of 35 clear pairs of films rightly, and wrongly makes nitride faster than silica in dilute HF, and Ge slower than Si in H₂O₂.", "The products' complex is the lowest oxidised form that was found, which may lie further steps beyond the last saddle.", "The search sought only the transfer of the oxidant's O, and not of its Cl, which may be much faster."], "members": [{"member": "SiH₂(SiH₃)–SiH₃", "ωB97M-V": 60.1, "PBE0-D3(BJ)": 55.3, "LC-ωPBE-D3(BJ)": 81.4, "CCSD(T)": 63.4, "ωB97M-V in C-PCM": 59.1}, {"member": "SiH(SiH₃)F–SiH₃", "ωB97M-V": 34.5, "PBE0-D3(BJ)": 37.4, "r²SCAN-D4": 34.5, "LC-ωPBE-D3(BJ)": 59.6, "CCSD(T)": 39.6, "ωB97M-V in C-PCM": 32.1}, {"member": "Si(SiH₃)F₂–SiH₃", "ωB97M-V": 35.7, "PBE0-D3(BJ)": 39.4, "r²SCAN-D4": 35.1, "CCSD(T)": 41.0, "ωB97M-V in C-PCM": 32.2}]}]}